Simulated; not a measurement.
{"formula": "Ra2ScOsO6", "space_group": "Fm-3m", "property": "magnetic ground state among collinear orders", "method": {"name": "r²SCAN", "program": "dft", "known_error": "On insulators without a U in our tests, it told rightly whether a magnet has a net moment or is an antiferromagnet in 124 of 135, missed measured ordered moments by 0.4 μB on average, and gave an order to 9 of 22 that really have none."}, "notes": ["The moments are spins alone, and a site's is that within a sphere whose radius is about 0.4 of its atom's shortest bond. That holds only a third to three quarters of a 4d or 5d ion's spin.", "The values with spin–orbit coupling rest on a further run, with no atom moved and the spins started along c. All the others leave it out.", "Nearly all the compounds of Ra from which the hull is built are copies of like elements' compounds, so a missing competing phase is likelier than usual.", "The magnetic orders were compared without spin–orbit coupling, which is strong on Os, and can change which is lowest."], "caution": "Some of these results are doubtful; see the notes after them.", "values": {"magnetic_order": "antiferromagnetic", "kind_of_order_is_decided_in_this_method": true, "net_moment_μB_per_formula_unit": 0.0, "site_moments_μB": {"Os": [1.32, -1.32], "O": [0.12, -0.12]}, "with_spin_orbit": {"sizes_of_spin_moments_μB": {"Os": 1.27}}, "without_it_on_the_same_k_points": {"sizes_of_spin_moments_μB": {"Os": 1.32}}, "list_of_orders": [{"order": "the ground state's order (spins opposed in 2/3 of the Os–Os pairs at 5.84 Å)", "energy_meV_per_magnetic_atom": -75}, {"order": "spins opposed in half of the Os–Os pairs at 5.84 Å", "energy_meV_per_magnetic_atom": -60}, {"order": "parallel spins", "energy_meV_per_magnetic_atom": 0}, {"order": "no moments", "energy_meV_per_magnetic_atom": 663}]}, "structure": {"cell": {"a": 8.257}, "sites": [["Ra", "8c", 0.25, 0.25, 0.25], ["Sc", "4a", 0, 0, 0], ["Os", "4b", 0.5, 0.5, 0.5], ["O", "24e", 0.2592, 0, 0]], "relaxed_in": "r²SCAN", "starting_structure": "a guess, made by putting other elements into another crystal's structure, with its cell estimated from like compounds, by learned potentials and a fit to DFT's volumes"}, "ground_state": {"method": "r²SCAN", "program": "dft", "energy_above_hull_meV_per_atom": 0}, "notes_on_the_results": {"notes": ["By their coarse meshes of k-points, the list's energies can be several meV off.", "Spins are opposed in 2/3 of the Os–Os pairs at 5.84 Å and in none at 8.26 Å. The spins form alternating (100) layers, 4.1 Å apart.", "This is the lowest state found from four collinear starts. The list's distances and energies, per Os, are from rougher runs with fewer k-points, on the structure relaxed from parallel spins. With the two compared states relaxed and with the full k-points, this state lies 75 meV per Os below parallel spins. In the list, the state at +663 is a metal.", "Without a U, the gap in r²SCAN of a compound with moments on an open d shell can be several times too narrow."]}}